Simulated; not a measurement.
{"formula": "CaPd5B2", "space_group": "Immm", "property": "orbital make-up of the electronic states", "method": {"name": "r²SCAN, with Löwdin's projections of the states", "program": "our DFT code", "known_error": "In our tests on 61 crystals, our DFT code and VASP agreed within 0.05 eV on a centre and 1 point on a share nine times in ten, but another choice of orbitals often changes a share by 10 to 60% of itself, and typically moves a centre by 0.1 eV, or by 0.3 for an early metal's d and 0.7 for a metal's p."}, "notes": ["Our DFT code projects the states on free atoms' orbitals, made orthogonal by Löwdin's method, and our own script averages over energy, so counts and shares are approximate.", "A shell's centre is the mean energy of the middle 80% of its filled states, over all its element's atoms, and its marks are the means around their 10% and 90% points. Its count includes its share of the bonds, so a formally empty shell has one too.", "Energies are from the Fermi level, and states are counted down to −12 eV, or −17 for B 2p. A shell may have gaps between its marks, so its centre is a mean and needn't be a level. Weight in a distant band can pull a mark far out, and the centre too.", "Densities of states are of both spins, and are converged to about 5%, except beside narrow peaks and in dips. Those at the Fermi level are averaged over about 0.1 eV, so beside a steep edge they take in its tail.", "The rest of the states lies in shells that aren't named, such as most elements' outer s, or in no orbital, as between the atoms. Most metals' empty p shells aren't projected on, so their neighbours' counts and shares take in part of that weight.", "The empty d shell of Ca is projected on for the shares, and not for the counts.", "The d shell of Ca is wide enough to take in part of the neighbours' states, so its weight at the Fermi level can be too high."], "structure": {"cell": {"a": 3.96, "b": 6.204, "c": 9.379}, "sites": [["Ca", "2a", 0, 0, 0], ["Pd", "2d", 0.5, 0, 0.5], ["Pd", "8l", 0, 0.2145, 0.3441], ["B", "4j", 0.5, 0, 0.2749]], "relaxed_in": "r²SCAN", "starting_structure": "a guess, made by putting other elements into a known structure and scaling its cell"}, "values": {"filled_shells": {"Pd 4d": {"electrons_per_atom": 9.3, "centre_eV": -3.47, "lower_mark_eV": -5.6, "upper_mark_eV": -1.6}, "B 2p": {"electrons_per_atom": 2.3, "centre_eV": -4.34, "lower_mark_eV": -6.1, "upper_mark_eV": -0.9}}, "states_at_the_fermi_level_per_eV_per_atom": 0.19, "mean_states_per_eV_per_atom_in_ranges_from_the_fermi_level": {"−1.5 to 0 eV": 0.43, "−0.3 to 0 eV": 0.21, "0 to 0.3 eV": 0.21, "0 to 1.5 eV": 0.36}, "shares_at_the_fermi_level_percent": {"Pd 4d": 37, "B 2p": 34, "Ca 3d": 5, "the rest": 23}, "states_at_the_fermi_level_per_eV_per_atom_of_its_element": {"Ca 3d": 0.083, "Pd 4d": 0.11, "B 2p": 0.26}}, "ground_state": {"method": "r²SCAN", "program": "our DFT code", "energy_above_hull_meV_per_atom": 106, "magnetic_order": "none"}, "notes_on_the_results": {"notes": ["Within 1.5 eV of the Fermi level the density of states, per eV and atom and averaged over about 0.1 eV, is highest (0.79) at the lower end of that range. Within 1.5 eV of the Fermi level it is lowest (0.19) at the Fermi level."]}, "run_times": {"this_property": ["Our DFT code, r²SCAN single point with density of states, 2 runs (8 atoms, 11×11×11 k-mesh, 20×20×20 k-mesh for the density of states): 29 to 45 s each on 16 vCPUs (AMD EPYC).", "Of these, the runs added for the analysis of the shells (methods run: r²SCAN) used 7.7 vCPU-minutes.", "Of these, the runs added for the analysis of the Fermi level (methods run: r²SCAN) used 12 vCPU-minutes.", "A calculation may also rest on runs that weren't added for it."]}}